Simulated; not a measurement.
{"series": "The 180° wall on (110), with the tetragonal pattern reversed and the polar layers in register, moving so that the threefold oxygens pass through the cations' plane, into the next tetrahedron along c, with a vacancy of O, neutral, at (0.25, 0.75, 0.25) of the non-polar parent's cell, in a supercell of 216 sites", "what_changes": "the crystal", "about": "These values are gathered from the members' own records, and the series may have further members that aren't given here. A pair of members is compared in the methods that have both. The methods disagree on it if two put it in opposite orders, each by more than any stated margin, and it's otherwise too close to tell if one is within that margin. Signs are counted likewise. A percentage is null where the mean size is within the margin. Agreement between methods doesn't show that they're right.", "quantities": [{"quantity": "the defect's binding energy to the wall, in eV", "methods_and_checks": ["Plane-wave PAW DFT at 0 K in the DFT code. The structures are r²SCAN+rVV10's, and the other methods are single points on those, scaled to their own lattices. No measured binding energy was found. In cells of 1.5 to 2.25 times the area, those of 54 cases in wurtzites changed on average by 7% of their mean size (one more took another form), three in PbTiO₃ by 27% and nine in HfO₂ by 23%."], "members": [{"member": "HfO₂", "note": "The clean barrier in this cell is 20% above that of the same wall in its narrowest cell, for equal areas.", "r²SCAN+rVV10": 0.308, "r²SCAN": 0.318, "PBEsol": 0.297, "LDA": 0.306, "HSE06": 0.321}, {"member": "Hf₀.₅Zr₀.₅O₂ (ordered, in planes that alternate along c)", "note": "The clean barrier in this cell is 20% above that of the same wall in its narrowest cell, for equal areas.", "r²SCAN+rVV10": 0.291, "r²SCAN": 0.302, "PBEsol": 0.287, "LDA": 0.293, "HSE06": 0.316}], "agreement": {"margin": 0.02, "all methods": {"on_each_member's_sign": {"agree": 2, "disagree": 0}, "on_each_pair's_order": {"agree": 0, "disagree": 0, "too_close_to_tell": 1}}, "r²SCAN against r²SCAN+rVV10": {"on_each_member's_sign": {"agree": 2, "disagree": 0}, "on_each_pair's_order": {"agree": 0, "disagree": 0, "too_close_to_tell": 1}, "mean_difference": 0.0105, "mean_absolute_difference_as_percent_of_the_mean_size": 3.5, "mean_absolute_difference_in_changes_between_members_as_percent_of_their_mean_size": null}, "PBEsol against r²SCAN+rVV10": {"on_each_member's_sign": {"agree": 2, "disagree": 0}, "on_each_pair's_order": {"agree": 0, "disagree": 0, "too_close_to_tell": 1}, "mean_difference": -0.0075, "mean_absolute_difference_as_percent_of_the_mean_size": 2.5, "mean_absolute_difference_in_changes_between_members_as_percent_of_their_mean_size": null}, "LDA against r²SCAN+rVV10": {"on_each_member's_sign": {"agree": 2, "disagree": 0}, "on_each_pair's_order": {"agree": 0, "disagree": 0, "too_close_to_tell": 1}, "mean_difference": 0.0, "mean_absolute_difference_as_percent_of_the_mean_size": 0.7, "mean_absolute_difference_in_changes_between_members_as_percent_of_their_mean_size": null}, "HSE06 against r²SCAN+rVV10": {"on_each_member's_sign": {"agree": 2, "disagree": 0}, "on_each_pair's_order": {"agree": 0, "disagree": 0, "too_close_to_tell": 1}, "mean_difference": 0.019, "mean_absolute_difference_as_percent_of_the_mean_size": 6.3, "mean_absolute_difference_in_changes_between_members_as_percent_of_their_mean_size": null}}}, {"quantity": "the barrier of the step through the defect, as the mean of its two directions, less the clean wall's, in eV", "methods_and_checks": ["Plane-wave PAW DFT at 0 K in the DFT code. The structures are r²SCAN+rVV10's, and the other methods are single points on those, scaled to their own lattices. These barriers are for a periodic cell, and none has been checked against a measurement. In AlN eight defects' effects on one changed by 100% of their mean size, on average, in a cell of twice the area."], "members": [{"member": "HfO₂", "note": "The clean barrier in this cell is 20% above that of the same wall in its narrowest cell, for equal areas. Switching carries the defect along, and a wall that leaves it behind wasn't calculated.", "r²SCAN+rVV10": 0.111, "r²SCAN": 0.112, "PBEsol": 0.098, "LDA": 0.1, "HSE06": 0.111}, {"member": "Hf₀.₅Zr₀.₅O₂ (ordered, in planes that alternate along c)", "note": "The clean barrier in this cell is 20% above that of the same wall in its narrowest cell, for equal areas. Switching carries the defect along, and a wall that leaves it behind wasn't calculated.", "r²SCAN+rVV10": 0.09, "r²SCAN": 0.093, "PBEsol": 0.084, "LDA": 0.08, "HSE06": 0.103}], "agreement": {"margin": 0.02, "all methods": {"on_each_member's_sign": {"agree": 2, "disagree": 0}, "on_each_pair's_order": {"agree": 0, "disagree": 0, "too_close_to_tell": 1}}, "r²SCAN against r²SCAN+rVV10": {"on_each_member's_sign": {"agree": 2, "disagree": 0}, "on_each_pair's_order": {"agree": 0, "disagree": 0, "too_close_to_tell": 1}, "mean_difference": 0.002, "mean_absolute_difference_as_percent_of_the_mean_size": 2.0, "mean_absolute_difference_in_changes_between_members_as_percent_of_their_mean_size": 9.5}, "PBEsol against r²SCAN+rVV10": {"on_each_member's_sign": {"agree": 2, "disagree": 0}, "on_each_pair's_order": {"agree": 0, "disagree": 0, "too_close_to_tell": 1}, "mean_difference": -0.0095, "mean_absolute_difference_as_percent_of_the_mean_size": 9.5, "mean_absolute_difference_in_changes_between_members_as_percent_of_their_mean_size": 33.3}, "LDA against r²SCAN+rVV10": {"on_each_member's_sign": {"agree": 2, "disagree": 0}, "on_each_pair's_order": {"agree": 0, "disagree": 0, "too_close_to_tell": 1}, "mean_difference": -0.0105, "mean_absolute_difference_as_percent_of_the_mean_size": 10.4, "mean_absolute_difference_in_changes_between_members_as_percent_of_their_mean_size": 4.8}, "HSE06 against r²SCAN+rVV10": {"on_each_member's_sign": {"agree": 2, "disagree": 0}, "on_each_pair's_order": {"agree": 0, "disagree": 0, "too_close_to_tell": 1}, "mean_difference": 0.0065, "mean_absolute_difference_as_percent_of_the_mean_size": 6.5, "mean_absolute_difference_in_changes_between_members_as_percent_of_their_mean_size": 61.9}}}, {"quantity": "the highest climb to pass the defect, in the harder direction, less the clean wall's barrier, in eV", "methods_and_checks": ["Plane-wave PAW DFT at 0 K in the DFT code. The structures are r²SCAN+rVV10's, and the other methods are single points on those, scaled to their own lattices. These barriers are for a periodic cell, and none has been checked against a measurement. In AlN eight defects' effects on one changed by 100% of their mean size, on average, in a cell of twice the area."], "members": [{"member": "HfO₂", "note": "The clean barrier in this cell is 20% above that of the same wall in its narrowest cell, for equal areas. Switching carries the defect along, and a wall that leaves it behind wasn't calculated.", "r²SCAN+rVV10": 0.317, "r²SCAN": 0.33, "PBEsol": 0.299, "LDA": 0.307, "HSE06": 0.337}, {"member": "Hf₀.₅Zr₀.₅O₂ (ordered, in planes that alternate along c)", "note": "The clean barrier in this cell is 20% above that of the same wall in its narrowest cell, for equal areas. Switching carries the defect along, and a wall that leaves it behind wasn't calculated.", "r²SCAN+rVV10": 0.304, "r²SCAN": 0.317, "PBEsol": 0.288, "LDA": 0.293, "HSE06": 0.335}], "agreement": {"margin": 0.02, "all methods": {"on_each_member's_sign": {"agree": 2, "disagree": 0}, "on_each_pair's_order": {"agree": 0, "disagree": 0, "too_close_to_tell": 1}}, "r²SCAN against r²SCAN+rVV10": {"on_each_member's_sign": {"agree": 2, "disagree": 0}, "on_each_pair's_order": {"agree": 0, "disagree": 0, "too_close_to_tell": 1}, "mean_difference": 0.013, "mean_absolute_difference_as_percent_of_the_mean_size": 4.2, "mean_absolute_difference_in_changes_between_members_as_percent_of_their_mean_size": null}, "PBEsol against r²SCAN+rVV10": {"on_each_member's_sign": {"agree": 2, "disagree": 0}, "on_each_pair's_order": {"agree": 0, "disagree": 0, "too_close_to_tell": 1}, "mean_difference": -0.017, "mean_absolute_difference_as_percent_of_the_mean_size": 5.5, "mean_absolute_difference_in_changes_between_members_as_percent_of_their_mean_size": null}, "LDA against r²SCAN+rVV10": {"on_each_member's_sign": {"agree": 2, "disagree": 0}, "on_each_pair's_order": {"agree": 0, "disagree": 0, "too_close_to_tell": 1}, "mean_difference": -0.0105, "mean_absolute_difference_as_percent_of_the_mean_size": 3.4, "mean_absolute_difference_in_changes_between_members_as_percent_of_their_mean_size": null}, "HSE06 against r²SCAN+rVV10": {"on_each_member's_sign": {"agree": 2, "disagree": 0}, "on_each_pair's_order": {"agree": 0, "disagree": 0, "too_close_to_tell": 1}, "mean_difference": 0.0255, "mean_absolute_difference_as_percent_of_the_mean_size": 8.2, "mean_absolute_difference_in_changes_between_members_as_percent_of_their_mean_size": null}}}]}